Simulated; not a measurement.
{"formula": "Fr4KBr5", "space_group": "I4/m", "property": "effective masses", "method": {"name": "r²SCAN+rVV10 without spin–orbit coupling or phonons, as the bare bands' conductivity masses, averaged over each edge's carriers at 300 K", "program": "The DFT code and BoltzTraP2 26.3.1"}, "notes": ["A carrier's mass is the harmonic mean over directions.", "The distance to the next band is the least at one k-point, among the states within 0.1 eV of the edge.", "Spin–orbit coupling on its heavy atoms can change the masses markedly.", "Coordinates of k are in the reciprocal axes of the conventional cell.", "The remaining notes are on the crystal's structure and ground state.", "Nearly all the compounds of Fr from which the hull is built are copies of like elements' compounds, so a missing competing phase is likelier than usual.", "The gap of a halide in r²SCAN+rVV10 is typically 25 to 35% too narrow, by our tests.", "With spin–orbit coupling a gap in r²SCAN+rVV10 is usually too narrow, so it needn't be nearer the real one than the gap without."], "caution": "Some of these results are doubtful; see the notes after them.", "values": {"electron_mass_mₑ": 0.35, "electron_density_of_states_mass_mₑ": 0.34, "effective_density_of_conduction_states_at_300_K_per_cm3": 5e+18, "conduction_bottom_at": "Γ", "distance_to_the_next_conduction_band_eV": 1.39, "hole_mass_mₑ": 4.3, "hole_masses_by_direction_mₑ": {"in the ab plane": 13, "along c": 1.8}, "hole_density_of_states_mass_mₑ": 11, "effective_density_of_valence_states_at_300_K_per_cm3": 9e+20, "valence_top_at": "Γ", "distance_to_the_next_valence_band_eV": 0.0}, "structure": {"cell": {"a": 11.37, "c": 7.247}, "sites": [["Fr", "8h", 0.1976, 0.4088, 0], ["K", "2a", 0, 0, 0], ["Br", "2b", 0, 0, 0.5], ["Br", "8h", 0.0961, 0.7237, 0]], "relaxed_in": "r²SCAN+rVV10", "starting_structure": "a guess, made by putting other elements into another crystal's structure, with its cell estimated from like compounds, by learned potentials and a fit to DFT's volumes"}, "ground_state": {"method": "r²SCAN+rVV10", "program": "dft", "energy_above_hull_meV_per_atom": 59, "magnetic_order": "none"}, "notes_on_the_results": {"notes": ["With spin–orbit coupling the valence top is at the zone-boundary point k = (0.5, 0.5, 0), so the holes' masses may differ from these."], "on_the_method": {"known_error": "We have no test on bands as narrow as its holes', whose masses depend strongly on the functional, and whose real carriers often hop as small polarons, while in our tests the electrons' masses of 12 semiconductors were 8% off HSE06's."}}, "run_times": {"this_property": ["r²SCAN+rVV10 single point with band energies (10 atoms, 24 k-points, bands at 20 k-points): 25 s on 4 vCPUs (AMD EPYC).", "r²SCAN+rVV10 single point with band energies, 5 runs (10 atoms, 24 k-points): from 12 s (bands at 85 k-points) to 86 s (bands at 320 k-points) on 16 vCPUs, summing to 4.3 min.", "BoltzTraP2, band interpolation and Boltzmann transport (10 atoms, 14 bands, 462 irreducible k-points): 10 s on 4 vCPUs (Intel Xeon).", "Together these used 71 vCPU-minutes."]}}